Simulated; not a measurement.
{"formula": "Fr2MnVS4", "space_group": "C2/c", "property": "relaxed structure and formation energy", "method": {"name": "r²SCAN+rVV10", "program": "dft", "known_error": "On compounds with a large volume per atom in our tests, it missed measured formation enthalpies by 0.06 eV per atom and volumes by 1.7% on average."}, "notes": ["DFT took every step of the relaxation. No distortion of lower symmetry was looked for, except any that an order of spins or orbitals brings, so the crystal may be unstable against one.", "The values with spin–orbit coupling rest on a further run, with no atom moved and the spins started along c. All the others leave it out.", "The hull is built from a list of measured and predicted phases of these elements, in the same method. Most of those were relaxed by a learned potential and then loosely by DFT, which in a few left the potential's cell as it was.", "A label such as S1 counts that element's sites, in the structure's order.", "Nearly all the compounds of Fr from which the hull is built are copies of like elements' compounds, so a missing competing phase is likelier than usual.", "Francium has no stable isotope, so this crystal is radioactive.", "Without a U, the gap in r²SCAN+rVV10 of a compound with moments on an open d shell can be several times too narrow.", "r²SCAN+rVV10 can choose the wrong magnetic order, or give one to a crystal that really has none."], "caution": "Some of these results are doubtful; see the notes after them.", "structure": {"cell": {"a": 13.777, "b": 5.591, "c": 14.335, "beta": 117.6}, "sites": [["Fr", "8f", 0.1543, 0.2338, 0.076], ["Mn", "4e", 0, 0.005, 0.25], ["V", "4e", 0, 0.5044, 0.25], ["S", "8f", 0.0883, 0.2656, 0.6885], ["S", "8f", 0.1168, 0.2802, 0.3791]], "relaxed_in": "r²SCAN+rVV10", "before_relaxation": {"source": "a guess, made by putting other elements into another crystal's structure, with its cell estimated from like compounds, by learned potentials and a fit to DFT's volumes", "space_group": "Fddd", "origin_choice": 2, "cell": {"a": 5.683, "b": 14.296, "c": 25.287}, "sites": [["Fr", "16g", 0.125, 0.125, 0.2988], ["Mn", "8a", 0.125, 0.125, 0.125], ["V", "8b", 0.125, 0.125, 0.625], ["S", "32h", 0.11, 0.2838, 0.8258]]}}, "values": {"formation_energy_eV_per_atom": -1.318, "energy_above_hull_meV_per_atom": 14, "band_gap_eV": 0.52, "gap_is_direct": false, "least_direct_gap_eV": 0.81, "density_g_per_cm3": 4.62, "volume_Å3_per_atom": 30.58, "magnetic_order": "antiferromagnetic", "kind_of_order_is_decided_in_this_method": false, "net_moment_μB_per_formula_unit": 0.0, "formation_energy_with_spin_orbit_eV_per_atom": -1.319, "band_gap_with_spin_orbit_eV": 0.52, "dimensions_of_bonding": 3, "is_polar": false, "nearest_neighbours_Å": {"V–S": 2.2, "Mn–S": 2.35, "Fr–S": 3.55}, "neighbours": {"Fr": "9 S at 3.55 to 4.22 Å, 1 Fr at 4.13 Å, 1 Mn at 4.16 Å and 1 V at 4.24 Å [1 more S at 4.62 Å]", "Mn": "4 S (2 at 2.35 and 2 at 2.37 Å) and 2 V at 2.79 and 2.80 Å [MnS₄ tetrahedron, angles 99 to 115°]", "V": "4 S (2 at 2.20 and 2 at 2.21 Å) and 2 Mn at 2.79 and 2.80 Å [VS₄ tetrahedron]", "S1": "1 V at 2.21 Å, 1 Mn at 2.35 Å (V–S–Mn 75°) and 4 Fr (2 at 3.55, 1 at 3.59 and 1 at 3.72 Å)", "S2": "1 V at 2.20 Å, 1 Mn at 2.37 Å (V–S–Mn 75°) and 5 Fr at 3.78 to 4.22 Å"}, "lowest_mixture_of_other_formulas": [{"formula": "Fr3VS4", "space_group": "Pnma", "share_of_atoms": 0.5, "formation_energy_eV_per_atom": -1.396, "structure_is_by_analogy": true}, {"formula": "Fr2Mn3S4", "space_group": "Ibam", "share_of_atoms": 0.281, "formation_energy_eV_per_atom": -1.307, "structure_is_by_analogy": true}, {"formula": "MnV2S4", "space_group": "C2/m", "share_of_atoms": 0.219, "formation_energy_eV_per_atom": -1.218, "structure_is_by_analogy": true}], "energy_above_that_mixture_meV_per_atom": 14}, "notes_on_the_results": {"notes": ["The lowest orders lie so close that the rougher and the final runs rank them differently, so the kind of order isn't decided.", "The crystal's relaxation began in space group Fddd with 16 atoms in the primitive cell, and didn't keep that symmetry.", "Through its 4 S, Mn shares edges with 2 V. Through its 4 S, V shares edges with 2 Mn. That count leaves out Fr.", "The formation energy is relative to bcc Fr (a calculated form, as the solid has never been made), antiferromagnetic δ-Mn (lower in r²SCAN+rVV10 than its usual form), bcc V and orthorhombic S₈.", "No other structure of this formula was found to lie lower.", "The pattern of the opposed spins is in doubt, since the order that was lowest in rougher runs seems to lack a change of structure by which the ground state gained.", "The band gap is indirect, from the zone-boundary point k = (0.5, 0.5, −0.5) to the zone-boundary point k = (1, 0, 0). The least direct gap lies at the zone-boundary point k = (0.5, 0.5, 0). Here k is in the reciprocal axes of the conventional cell."]}, "run_times": {"relaxation_and_ground_state": ["r²SCAN+rVV10 single point (16 atoms, 20 k-points, spin-polarised): 3.9 min on 4 vCPUs (Intel Xeon).", "r²SCAN+rVV10 single point, 33 runs (spin-polarised): from 16 s (16 atoms, 40 k-points, light settings) to 7.0 min (32 atoms, 60 k-points) on 16 vCPUs, summing to 70 min.", "r²SCAN+rVV10 relaxation, 6 runs (spin-polarised): from 95 s (16 atoms, 40 k-points, 5 steps) to 35 min (32 atoms, 24 k-points, 14 steps) on 16 vCPUs, summing to 1.8 h.", "r²SCAN+rVV10 single point with band energies, 3 runs (16 atoms, spin-polarised): from 2.3 min (30 k-points, bands at 14 k-points) to 3.6 min (96 k-points, bands at 132 k-points) on 16 vCPUs (Intel Xeon), summing to 8.6 min.", "r²SCAN+rVV10+SOC single point with band energies (16 atoms, 30 k-points, bands at 14 k-points): 13 min on 16 vCPUs (Intel Xeon).", "Together these used 54 vCPU-hours."]}}